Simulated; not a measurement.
{"formula": "KGdTa2O7", "space_group": "P4/mmm", "property": "magnetic ground state among collinear orders", "method": {"name": "r²SCAN", "program": "dft", "known_error": "On compounds whose moments are Gd's in our tests, it told rightly whether a magnet has a net moment or is an antiferromagnet in 74 of 88, and gave a net moment to 14 of the 68 antiferromagnets. Its competing phases and elements may have used any of our builds. Put on one zero, their energies agreed within 0.13 meV per atom in nine of ten, but about one magnetic run in fifty ended in another state."}, "notes": ["The moments are spins alone, and a site's is that within a sphere whose radius is about 0.4 of its atom's shortest bond.", "The values with spin–orbit coupling rest on a further run, with no atom moved and the spins started along c. All the others leave it out.", "The gap in r²SCAN is typically 20 to 30% too narrow, by our tests."], "caution": "Some of these results are doubtful; see the notes after them.", "values": {"magnetic_order": "antiferromagnetic", "kind_of_order_is_decided_in_this_method": true, "net_moment_μB_per_formula_unit": 0.0, "site_moments_μB": {"Gd": [6.94, -6.94]}, "with_spin_orbit": {"sizes_of_spin_moments_μB": {"Gd": 6.91}}, "without_it_on_the_same_k_points": {"sizes_of_spin_moments_μB": {"Gd": 6.94}}, "list_of_orders": [{"order": "the ground state's order (spins opposed in all of the Gd–Gd pairs at 3.84 Å, none at 5.43 Å and none at 11.04 Å)", "energy_meV_per_magnetic_atom": -0.6}, {"order": "spins opposed in all of the Gd–Gd pairs at 3.84 Å, none at 5.43 Å and all at 11.04 Å", "energy_meV_per_magnetic_atom": -0.6}, {"order": "spins opposed in half of the Gd–Gd pairs at 3.84 Å, all at 5.43 Å and all at 11.04 Å", "energy_meV_per_magnetic_atom": -0.6}, {"order": "spins opposed in half of the Gd–Gd pairs at 3.84 Å, all at 5.43 Å and none at 11.04 Å", "energy_meV_per_magnetic_atom": -0.6}, {"order": "parallel spins", "energy_meV_per_magnetic_atom": 0}]}, "structure": {"cell": {"a": 3.839, "c": 11.045}, "sites": [["K", "1a", 0, 0, 0], ["Gd", "1b", 0, 0, 0.5], ["Ta", "2h", 0.5, 0.5, 0.2979], ["O", "1d", 0.5, 0.5, 0.5], ["O", "2h", 0.5, 0.5, 0.1359], ["O", "4i", 0, 0.5, 0.3397]], "relaxed_in": "r²SCAN", "starting_structure": "a guess, made by putting other elements into a structure that a learned potential had relaxed, and scaling its cell"}, "ground_state": {"method": "r²SCAN", "program": "dft", "energy_above_hull_meV_per_atom": 132}, "notes_on_the_results": {"notes": ["By their coarse meshes of k-points, the list's energies can be several meV off.", "The lowest orders that were compared lie within 1 meV per magnetic atom of each other, so in this method the crystal would order only below about 10 K, if at all, unless other pairs of spins couple more strongly.", "Spins are opposed in all of the Gd–Gd pairs at 3.84 Å and in none at 5.43 Å. The spins form alternating (110) layers, 2.7 Å apart. The pairs that O bridges at over 140° are Gd–O–Gd at 5.43 Å (180°), all parallel.", "This is the lowest state found from six collinear starts. The list's distances and energies, per Gd, are from rougher runs with fewer k-points, on the structure relaxed from parallel spins. With the full k-points, and relaxed only where that promised a gain, this state lies 0.6 meV per Gd below parallel spins. Relaxing this order promised next to no gain, so its structure is the one to which the parallel start relaxed. The list leaves out further states, from 0.0 up."]}}